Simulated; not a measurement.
{"material": "P6₃/mmc Zr(0001) on P4₂/mnm GeO₂(110)", "family": "metals on semiconductors and insulators", "design": {"substrate": "GeO2", "film": "Zr", "fit": 1}, "method": "One abrupt interface between two stoichiometric slabs in vacuum, at 0 K, with the film strained to the substrate. Indices are on the axes of each space group's standard setting. Each crystal was relaxed beforehand in r²SCAN+rVV10 in VASP. The learned potential PET-MAD ranked its faces and endings, and with D3 chose the arrangement, and but for magnetic metals and some other magnets set the film's thinning and inner displacements and each slab's far face, which DFT holds as they are. r²SCAN+rVV10 in our DFT code (PAW, 480 eV, dipole correction) relaxed up to 6 Å on each side of the interface, and the same atoms of each slab alone, for up to three pairs of endings. The values are those of the pair with the highest work of separation less the cost of its two cuts, which is the potential's less what the bare slabs gain in DFT. Band edges are those of the unstrained bulk crystals in HSE06, plus any spin–orbit shift from r²SCAN in VASP, lined up by the atoms' potentials in each slab's middle, and followed to the interface along any field there.", "check_against_measurements": {"summary": "The barriers were compared with published measurements on 249 pairs, whatever face was measured and with a pair's two barriers related by its measured gap, and were 0.45 eV off for electrons and 0.53 for holes (root mean square), with the largest misses on wide gaps. Their differences between two substrates under one metal beat predicting none, though for electrons only narrowly without the gaps of over 5 eV, but those between two metals on one substrate didn't: they were 0.44 eV off against 0.38, though 70% of those measured at 0.2 eV or more had the right sign. The works were compared with those of 62 pairs, mostly from liquid drops on ceramics or glass and then raised by 28% (the median by which the solid metals' calculated surface energies exceed their liquids' measured surface tensions), and were 0.76 J/m² too high on average, most of all on nitrides, SiC and diamond, and their differences were worse than predicting none (1.04 against 0.54 J/m²). The dipole is unchecked. Where two metals' barriers were calculated to differ by 0.65 eV or more, the measured difference was typically a third of that, so a ranking of metals is the calculation's, and may not hold in real contacts. The 25 electron barriers that were calculated at 0.6 eV or less, with 1.5 eV or more for holes, were 0.5 eV too low on average. About a fifth of the library was added after this comparison: most of its magnets, ordered alloys and semimetals, every crystal of over 24 atoms, and those with Pr, Nd or a noble gas. Eleven electron barriers with those metals, seven of them Cr's, were then 0.77 eV off, or 0.43 without Cr on BN, which was 2.2 eV too low. Three more were stopped unfinished.", "properties": {"electron barrier": {"bar": "missed, with an error in a change of substrate of 0.63 eV, against a bar of 0.40 and 1.31 for predicting no change", "least_change_taken_as_resolved": "0.65 eV"}, "hole barrier": {"bar": "missed, with an error in a change of substrate of 0.80 eV, against a bar of 0.40 and 1.71 for predicting no change", "least_change_taken_as_resolved": "0.8 eV"}}, "failed": {"a barrier's change between two metals on one substrate": "an error of 0.44 eV, against a bar of 0.40 and 0.38 for predicting no change", "work of separation": "an error in a change of 1.04 J/m², against a bar of 0.45 and 0.54 for predicting no change"}}, "known_limit": "Against measurements of liquid metals on crystals with a gap, this method's works of separation did worse than predicting no change. They are those of ideal, clean faces, and can be many times the measured ones, above all on diamond, SiC and nitrides.", "warnings": ["Nothing tests how far the two crystals would react in time, or whether this interface could be grown. Other faces, endings or oxygen contents can give very different values."], "caution": "Some of these results are doubtful; see the notes after them.", "substrate": {"formula": "GeO2", "space_group": "P4_2/mnm", "lattice_lengths_A": [4.4, 4.4, 2.875], "face": "(110)", "cells_in_the_ending": 1, "outer_planes_before_relaxing": "O, Ge₂O₂ at 1.2 Å, O at 2.4 Å", "on_the_relaxed_bare_face": "each element's outermost atom lies at a depth of 0.0 Å for O and 1.1 Å for Ge", "hse06_gap_eV": 3.75, "r2scan_rvv10_gap_without_spin_orbit_coupling_eV": 2.51, "spin_orbit_coupling_included": true, "bare_ionisation_energy_eV": 9.32, "bare_electron_affinity_eV": 5.57}, "film": {"formula": "Zr", "space_group": "P6_3/mmc", "lattice_lengths_A": [3.236, 3.236, 5.14], "face": "(0001)", "cells_in_the_ending": 1, "outer_planes_before_relaxing": "Zr, Zr at 2.6 Å", "note": "The lattice lengths are the unstrained crystal's, and the bare levels the strained film's.", "bare_work_function_eV": 4.38}, "fit": "4 cells of Zr(0001) on 2 of GeO₂(110), with [1-100] along [001], in 35.8 Å² and 92 atoms; the film is strained by +2.6% and −3.9% in the plane and +0.1% along its normal", "values": {"electron_barrier_eV": -0.06, "hole_barrier_eV": 3.81, "work_of_separation_J_per_m2": 3.22, "shortest_distance_across_A": 2.2, "interface_dipole_eV": -1.12}, "standard_errors": {"electron_barrier_eV": 0.2, "hole_barrier_eV": 0.2, "interface_dipole_eV": 0.2}, "definitions": {"electron_barrier_eV": "The substrate's conduction edge less the Fermi level.", "hole_barrier_eV": "The Fermi level less the substrate's valence edge.", "work_of_separation_J_per_m2": "The energy to part the interface into two relaxed slabs, with the film still strained.", "shortest_distance_across_A": "The shortest distance between an atom of the substrate and one of the film.", "interface_dipole_eV": "How far joining raises the film's levels against the substrate's, from where a common vacuum level puts them.", "standard_errors": "Rough allowances for tied endings, a field in a slab, charge in r²SCAN's bands or a semimetal's gap on the k-mesh. They aren't statistical, and leave out the method's own error."}, "search": ["the learned potential PET-MAD, with D3's dispersion, relaxed 32 placings, and has a work of separation of 3.36 J/m² for this one", "GeO₂ ends, before relaxing and in one cell of its face, in O, Ge₂O₂ at 1.2 Å, O at 2.4 Å", "Zr ends, before relaxing and in one cell of its face, in Zr, Zr at 2.6 Å"], "other_endings": [], "bonding": "shortest distance across 2.20 Å (Zr–O, the film's atom first); contacts within 1.17 times their covalent radii and 0.7 Å of both atoms' shortest: Zr–O 22.4 per nm² at 2.20–2.50 Å, Zr–Ge 5.6 per nm² at 2.93–2.95 Å", "structure": {"cell_A": [[5.751, 0.0, 0.0], [0.0, 6.222, 0.0], [0.0, 0.0, 43.2]], "symbols": "O Ge Ge O O O O Ge Ge O O O O Ge Ge O O O O Ge Ge O O O O Ge Ge O O O O Ge Ge O O O O Ge Ge O O O O Ge Ge O O O O Ge Ge O O O O Ge Ge O O O O Ge Ge O O O O Ge Ge O O O Zr Zr Zr Zr Zr Zr Zr Zr Zr Zr Zr Zr Zr Zr Zr Zr Zr Zr Zr Zr", "substrate_atoms": 72, "positions_from_the_learned_potential_A": [[5.75, 0.0, 6.77], [5.75, 3.11, 8.16], [1.44, 6.22, 7.85], [1.44, 1.96, 7.87], [1.44, 4.26, 7.86], [0.0, 6.22, 9.21], [5.75, 3.11, 9.96], [5.75, 6.22, 11.09], [1.44, 3.11, 11.2], [1.44, 5.0, 11.14], [1.44, 1.22, 11.14], [0.0, 3.11, 12.35], [0.0, 0.0, 13.04], [0.0, 3.11, 14.25], [1.44, 0.0, 14.25], [1.44, 1.9, 14.25], [1.44, 4.32, 14.25], [0.0, 0.0, 15.46], [0.0, 3.11, 16.15], [0.0, 0.0, 17.36], [1.44, 3.11, 17.36], [1.44, 5.01, 17.36], [1.44, 1.21, 17.36], [0.0, 3.11, 18.57], [0.0, 0.0, 19.26], [0.0, 3.11, 20.38], [1.44, 0.0, 20.49], [1.43, 1.9, 20.48], [1.43, 4.32, 20.48], [0.01, 0.0, 21.77], [0.01, 3.11, 22.31], [0.02, 0.0, 23.73], [1.43, 3.11, 23.42], [1.46, 4.94, 23.64], [1.46, 1.28, 23.64], [0.23, 3.11, 24.96], [2.87, 0.0, 6.77], [2.87, 3.11, 8.16], [4.31, 6.22, 7.85], [4.31, 1.96, 7.87], [4.31, 4.26, 7.86], [2.88, 6.22, 9.21], [2.87, 3.11, 9.96], [2.87, 6.22, 11.09], [4.31, 3.11, 11.2], [4.31, 5.0, 11.14], [4.31, 1.22, 11.14], [2.88, 3.11, 12.35], [2.88, 0.0, 13.04], [2.88, 3.11, 14.25], [4.31, 0.0, 14.25], [4.31, 1.9, 14.25], [4.31, 4.32, 14.25], [2.88, 0.0, 15.46], [2.88, 3.11, 16.15], [2.88, 0.0, 17.36], [4.31, 3.11, 17.36], [4.31, 5.01, 17.36], [4.31, 1.21, 17.36], [2.88, 3.11, 18.57], [2.88, 0.0, 19.26], [2.87, 3.11, 20.38], [4.32, 0.0, 20.5], [4.31, 1.91, 20.5], [4.31, 4.32, 20.5], [2.88, 0.0, 21.77], [2.83, 3.11, 22.28], [2.91, 0.0, 23.74], [4.27, 3.11, 23.32], [4.34, 4.9, 23.63], [4.34, 1.32, 23.63], [2.81, 3.11, 24.85], [4.4, 0.0, 36.43], [5.47, 4.67, 34.0], [4.38, 0.01, 31.39], [5.57, 4.69, 28.81], [4.39, 0.01, 26.37], [4.4, 3.11, 36.43], [5.47, 1.56, 34.0], [4.38, 3.12, 31.39], [5.57, 1.56, 28.81], [4.4, 3.11, 26.4], [1.52, 1.56, 36.43], [2.59, 0.01, 34.0], [1.51, 1.56, 31.39], [2.65, 0.01, 28.77], [1.52, 1.55, 26.05], [1.52, 4.67, 36.43], [2.59, 3.12, 34.0], [1.51, 4.67, 31.39], [2.63, 3.12, 28.79], [1.51, 4.68, 26.04]], "relaxed_positions_A": [[5.75, 0.0, 6.77], [5.75, 3.11, 8.16], [1.44, 6.22, 7.85], [1.44, 1.96, 7.87], [1.44, 4.26, 7.86], [0.0, 6.22, 9.21], [5.75, 3.11, 9.96], [5.75, 6.22, 11.09], [1.44, 3.11, 11.2], [1.44, 5.0, 11.14], [1.44, 1.22, 11.14], [0.0, 3.11, 12.35], [0.0, 0.0, 13.04], [0.0, 3.11, 14.25], [1.44, 0.0, 14.25], [1.44, 1.9, 14.25], [1.44, 4.32, 14.25], [0.0, 0.0, 15.46], [0.0, 3.11, 16.15], [0.0, 0.0, 17.36], [1.44, 3.11, 17.36], [1.44, 5.01, 17.36], [1.44, 1.21, 17.36], [0.0, 3.11, 18.57], [0.0, 0.0, 19.26], [0.0, 3.11, 20.42], [1.44, 0.0, 20.51], [1.44, 1.9, 20.46], [1.44, 4.32, 20.46], [0.01, 0.0, 21.74], [0.01, 3.11, 22.31], [0.0, 0.0, 23.76], [1.43, 3.11, 23.43], [1.45, 4.93, 23.65], [1.45, 1.29, 23.65], [0.12, 3.11, 24.91], [2.87, 0.0, 6.77], [2.87, 3.11, 8.16], [4.31, 6.22, 7.85], [4.31, 1.96, 7.87], [4.31, 4.26, 7.86], [2.88, 6.22, 9.21], [2.87, 3.11, 9.96], [2.87, 6.22, 11.09], [4.31, 3.11, 11.2], [4.31, 5.0, 11.14], [4.31, 1.22, 11.14], [2.88, 3.11, 12.35], [2.88, 0.0, 13.04], [2.88, 3.11, 14.25], [4.31, 0.0, 14.25], [4.31, 1.9, 14.25], [4.31, 4.32, 14.25], [2.88, 0.0, 15.46], [2.88, 3.11, 16.15], [2.88, 0.0, 17.36], [4.31, 3.11, 17.36], [4.31, 5.01, 17.36], [4.31, 1.21, 17.36], [2.88, 3.11, 18.57], [2.88, 0.0, 19.26], [2.87, 3.11, 20.42], [4.32, 0.0, 20.52], [4.31, 1.9, 20.47], [4.31, 4.32, 20.47], [2.87, 0.0, 21.74], [2.86, 3.11, 22.29], [2.9, 0.0, 23.77], [4.3, 3.11, 23.42], [4.33, 4.91, 23.58], [4.33, 1.31, 23.58], [2.83, 3.11, 24.84], [4.38, -0.0, 36.45], [5.45, 4.67, 34.02], [4.36, 0.0, 31.41], [5.5, 4.71, 28.85], [4.35, 0.0, 26.33], [4.38, 3.11, 36.45], [5.45, 1.56, 34.02], [4.36, 3.11, 31.41], [5.5, 1.52, 28.85], [4.33, 3.11, 26.48], [1.5, 1.56, 36.45], [2.57, 0.0, 34.02], [1.49, 1.56, 31.41], [2.62, 0.0, 28.72], [1.47, 1.56, 26.13], [1.5, 4.67, 36.45], [2.57, 3.11, 34.02], [1.49, 4.67, 31.41], [2.46, 3.11, 28.76], [1.47, 4.67, 26.13]], "largest_force_eV_per_A": 0.053}, "notes_on_the_results": {"warnings": ["The Fermi level has reached r²SCAN's own conduction band, whose carriers hold it back, so the barriers are less sure. The edges are read just behind the relaxed atoms.", "A negative barrier's size isn't reliable, since the edges were corrected after the charge had settled, and the k-mesh misses the band's extremum. It means that there is little or no barrier, and that the other is about the gap."]}, "run_times": ["structure search with the learned potential PET-MAD and D3 (92 atoms): 241 s on 16 vCPUs (AMD EPYC).", "r²SCAN+rVV10 potentials and edges of a bulk crystal in our DFT code (6 atoms): 4 s on 16 vCPUs (AMD EPYC).", "HSE06 band edges of a bulk crystal in our DFT code (6 atoms): 5 s on 16 vCPUs (AMD EPYC).", "r²SCAN+rVV10 relaxation of a slab in our DFT code, 3 runs (20 to 92 atoms): 67 to 432 s each on 16 vCPUs (AMD EPYC).", "r²SCAN+rVV10 single point of a slab in our DFT code, 3 runs (20 to 92 atoms): 20 to 182 s each on 16 vCPUs (AMD EPYC)."]}